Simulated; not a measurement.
{"formula": "TiMn4Pd15", "space_group": "P4/mmm", "property": "plasma frequency and Fermi velocity", "method": {"name": "r²SCAN", "program": "The DFT code and BoltzTraP2 26.3.1", "known_error": "In our tests on 28 metals, its plasma frequencies missed the measured ones by 13% in the median and were mostly too high, most of all in the magnets Fe and FeSn, at 1.7 and 2.6 times the measured."}, "notes": ["The sums over the Fermi surface are at 300 K, without spin–orbit coupling. The plasma frequency is Drude's, unscreened. All electrons are taken to have one mean free path λ, which isn't calculated. Correlations that make electrons heavier are left out.", "These are the figures of the magnetic order that is given, and can change much with that order.", "The remaining notes are on the crystal's structure and ground state.", "r²SCAN can give a metal moments that are too large, or that the real one lacks, and can choose the wrong order."], "caution": "Some of these results are doubtful; see the notes after them.", "values": {"plasma_frequency_eV": 3.39, "rms_fermi_velocity_1e5_m_per_s": 3.13, "resistivity_times_mean_free_path_1e-16_ohm_m2": 16.4, "lowest_plasma_frequency_eV": 2.69, "highest_plasma_frequency_eV": 3.69, "resistivity_times_mean_free_path_along_best_axis_1e-16_ohm_m2": 13.7, "resistivity_times_mean_free_path_along_worst_axis_1e-16_ohm_m2": 27.0}, "structure": {"cell": {"a": 3.902, "c": 19.489}, "sites": [["Ti", "1a", 0, 0, 0], ["Mn", "2g", 0, 0, 0.2006], ["Mn", "2g", 0, 0, 0.3994], ["Pd", "1c", 0.5, 0.5, 0], ["Pd", "2e", 0, 0.5, 0.5], ["Pd", "2h", 0.5, 0.5, 0.1989], ["Pd", "2h", 0.5, 0.5, 0.4002], ["Pd", "4i", 0, 0.5, 0.0979], ["Pd", "4i", 0, 0.5, 0.2999]], "relaxed_in": "r²SCAN", "starting_structure": "a guess, made by putting other elements into another crystal's structure, and relaxing or resizing it with learned potentials"}, "ground_state": {"method": "r²SCAN", "program": "dft", "energy_above_hull_meV_per_atom": 3, "magnetic_order": "antiferromagnetic"}, "notes_on_the_results": {"notes": ["The plasma frequency is 3.69 eV in the ab plane and 2.69 along c, with a root mean square of 3.39. On their own k-mesh, these sums have 0.67 states per eV and atom at the Fermi level.", "The resistivity times λ is 13.7 × 10⁻¹⁶ Ω m² in the ab plane and 27.0 along c, with a harmonic mean of 16.4.", "A check of the slopes at some points suggests that the interpolation makes the plasma frequency about 6% too low."]}, "run_times": {"this_property": ["r²SCAN single point with band energies, 76 runs (20 atoms, 864 k-points, spin-polarised): from 85 s (bands at 98 k-points) to 6.8 min (bands at 204 k-points) on 16 vCPUs, summing to 3.3 h.", "BoltzTraP2, band interpolation and Boltzmann transport, 5 runs (20 atoms, 30 bands): from 6 s (44 irreducible k-points) to 21 s (1,224 irreducible k-points) on 4 vCPUs (Intel Xeon), summing to 55 s.", "BoltzTraP2, band interpolation and Boltzmann transport, 2 runs (20 atoms, 30 bands): 74 s (3,250 irreducible k-points) and 8.5 min (8,820 irreducible k-points) on 32 vCPUs (AMD EPYC).", "Together these used 58 vCPU-hours."]}}